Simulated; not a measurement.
{"subject": "Segregation of Li to the Σ5 (310)[001] symmetric tilt boundary of Mo (bcc)", "series": ["Guests at the Σ5 (310)[001] symmetric tilt boundary of Mo (bcc), in which the guest changes", "Li at the grain boundaries of Mo (bcc), in which the boundary changes", "Li at the Σ5 (310)[001] symmetric tilt boundary of bcc metals, in which the host changes"], "method": "Plane-wave PAW r²SCAN, at a cutoff of 450 eV, with no spin–orbit coupling, zero-point energy or entropy. The periodic cell has 130 sites and one guest for every 0.78 nm² of the boundary, 9.3 Å from its images. Its size is fixed, and its second boundary, whose atoms are held, is 13.2 Å away. The learned potential PET-MAD proposed forms at the boundary from 19 starts. r²SCAN relaxed 6 of those forms, mostly the likeliest to be lowest. The perfect crystal, in a cell of 128 sites, was searched likewise. The starts had the guest both on sites and in holes, and an atom that it replaces goes to the perfect crystal. A guest beside a vacancy wasn't tried, and a large one may lie lower there. Relaxations ran to 0.015 eV/Å, looser than the program's default, on 5 k-points with a Gaussian smearing of 0.25 eV. Each energy is a single point on 26 k-points, at a smearing of 0.15 eV, with a search for lower electronic states, extrapolated to no smearing. In those the program solves a few k-points and interpolates to the rest, which isn't its default, and the search's trials take a coarser mesh. The other cells' meshes are about as dense. The other methods are such single points on r²SCAN's lowest structures, scaled to their own volume of Mo: PBEsol (300 eV, lengths × 0.9932) and RPBE (300 eV, lengths × 1.008). Neighbours are an element's atoms up to 1.25 times as far as its nearest. A segregation energy is a form's energy less that of the guest's lowest form in the perfect crystal, so a negative one means that the boundary binds it. Whether the guest would dissolve or precipitate isn't tested.", "known_errors": "In our tests on 14 cases in metals, twice the area moved the lowest segregation energy by 0.04 eV on average (6% of the mean size, and at most 0.20 eV), and the change in the work of separation by 0.05 eV on average (5% of the mean size, and at most 0.39 eV). Harder searches on other potentials found a form over 0.05 eV lower, in the bulk or at the boundary, in none of 40 random cases, and on the faces in 1 of 40.", "lab_check": "This sort missed its lab check, of segregation energies in metals. Differences between guests' enthalpies in one metal were off by 0.43 eV, or 139% of their measured size. The median of three of our higher-energy boundaries stood for a polycrystal. Ours is the lowest site's energy at 0 K, while a measurement is made hot, and averages over many sites.", "clean_boundary": {"method": "r²SCAN", "crystal": "bcc", "sigma": 5, "disorientation_deg": 36.87, "energy_J_m2": 1.835, "excess_volume_A": 0.24, "work_of_separation_J_m2": 4.91, "roomiest_hole_radius_A": 2.19, "roomiest_hole_radius_in_the_bulk_A": 1.76, "repeat_in_coincidence_cells": 1, "found_by": "A search of 1,734 trials on interatomic potentials, ranked by the learned PET-MAD, varied the grains' slide, the boundary's number of atoms and its repeat, at the crystal's composition. r²SCAN relaxed the lowest candidates, and this is the lowest of those that ended soundly, or the simplest that ties with it."}, "in_the_perfect_crystal": [{"form": "in place of Mo", "r²SCAN": {"site_without_the_guest": {"neighbours": "14 Mo at a mean 2.91 Å", "Voronoi_volume_A3": 15.6}, "guest_to_neighbours_A": {"Mo": [2.75, 2.75, 2.75, 2.75, 2.75, 2.75, 2.75, 2.75, 3.11, 3.11, 3.11, 3.11, 3.11, 3.11]}, "guest_Voronoi_volume_A3": 15.7, "largest_move_of_the_host_A": 0.04, "guest_Bader_charge_e": 0.83}}], "at_the_boundary": [{"form": "in place of Mo, 1.2 Å from the plane", "such_places_per_nm2": 12.74, "r²SCAN": {"site_without_the_guest": {"neighbours": "11 Mo at a mean 2.87 Å", "Voronoi_volume_A3": 16.4}, "guest_to_neighbours_A": {"Mo": [2.53, 2.63, 2.65, 2.69, 2.69, 2.73, 2.98, 3.07, 3.07, 3.09]}, "guest_Voronoi_volume_A3": 16.3, "largest_move_of_the_host_A": 0.06, "guest_Bader_charge_e": 0.82, "segregation_energy_eV": -0.36}}, {"form": "in place of Mo, on the plane (the roomiest site)", "such_places_per_nm2": 6.37, "r²SCAN": {"site_without_the_guest": {"neighbours": "12 Mo at a mean 2.95 Å", "Voronoi_volume_A3": 17.3}, "guest_to_neighbours_A": {"Mo": [2.62, 2.62, 2.71, 2.71, 2.99, 2.99, 3.11, 3.11, 3.15, 3.15, 3.15, 3.15]}, "guest_Voronoi_volume_A3": 17.6, "largest_move_of_the_host_A": 0.05, "guest_Bader_charge_e": 0.83, "segregation_energy_eV": -0.17}}, {"form": "in place of Mo, 2.1 Å from the plane", "such_places_per_nm2": 12.74, "r²SCAN": {"site_without_the_guest": {"neighbours": "13 Mo at a mean 2.90 Å", "Voronoi_volume_A3": 16.0}, "guest_to_neighbours_A": {"Mo": [2.68, 2.68, 2.68, 2.71, 2.73, 2.74, 2.83, 3.05, 3.07, 3.1, 3.11, 3.11, 3.15]}, "guest_Voronoi_volume_A3": 16.2, "largest_move_of_the_host_A": 0.09, "guest_Bader_charge_e": 0.82, "segregation_energy_eV": -0.14}}, {"form": "in place of Mo, 3.1 Å from the plane (the tightest site)", "such_places_per_nm2": 12.74, "r²SCAN": {"site_without_the_guest": {"neighbours": "13 Mo at a mean 2.88 Å", "Voronoi_volume_A3": 15.6}, "guest_to_neighbours_A": {"Mo": [2.67, 2.71, 2.71, 2.72, 2.75, 2.76, 2.76, 2.78, 3.07, 3.07, 3.09, 3.13, 3.16, 3.3]}, "guest_Voronoi_volume_A3": 15.6, "largest_move_of_the_host_A": 0.05, "guest_Bader_charge_e": 0.83, "segregation_energy_eV": 0.06}}, {"form": "interstitial, on the plane", "such_places_per_nm2": 6.37, "r²SCAN": {"nearest_site_of_the_clean_cell_A": 1.99, "guest_to_neighbours_A": {"Mo": [2.28, 2.28, 2.43, 2.43, 2.48, 2.48, 2.53, 2.53]}, "guest_Voronoi_volume_A3": 11.8, "largest_move_of_the_host_A": 0.3, "guest_Bader_charge_e": 0.77, "segregation_energy_eV": 0.25}}, {"form": "interstitial, 0.6 Å from the plane", "such_places_per_nm2": 12.74, "r²SCAN": {"nearest_site_of_the_clean_cell_A": 1.14, "guest_to_neighbours_A": {"Mo": [2.21, 2.29, 2.49, 2.51, 2.54]}, "guest_Voronoi_volume_A3": 13.4, "largest_move_of_the_host_A": 1.09, "guest_Bader_charge_e": 0.78, "segregation_energy_eV": 0.89}}], "lowest_form": {"segregation_energy_eV": {"r²SCAN": -0.36, "PBEsol": -0.26, "RPBE": -0.26}, "agreement": "The methods agree on the sign. In r²SCAN, PBEsol and RPBE the boundary binds the guest. They span 0.10 eV, or 28% of the largest."}, "cohesion": {"method": "The cell is parted at the weakest cut that was found for the clean boundary (others may be as weak) by 13 Å of vacuum, with a dipole correction, and relaxed. The change in the work of separation is the guest's energy on the faces less that in its lowest form at the boundary (Rice and Wang's measure), so a positive one strengthens it and a negative one embrittles it. This is ideal brittle parting, with no plasticity, and it matters only as far as the guest gathers there. r²SCAN relaxed 3 of the potential's forms on the faces.", "lab_check": "This sort passed its lab check, of the sign of a guest's effect on cohesion in metals. Most of those measurements are loose, and the size of the change is unchecked.", "with_the_guest_in_its_lowest_form_on_or_just_under_either_face": {"form": "in place of Mo, 0.5 Å beyond the outermost plane of a face", "r²SCAN": {"site_without_the_guest": {"neighbours": "7 Mo at a mean 2.79 Å"}, "guest_off_that_site_A": 0.54, "guest_to_neighbours_A": {"Mo": [2.86, 2.87, 3.01, 3.01, 3.15, 3.21, 3.21, 3.39]}, "largest_move_of_the_host_A": 0.13, "guest_Bader_charge_e": 0.86, "change_in_work_function_eV": -0.16, "segregation_energy_eV": -2.27}, "change_in_work_of_separation_eV_per_guest": {"r²SCAN": -1.91, "PBEsol": -1.94, "RPBE": -1.72}, "at_this_coverage": {"r²SCAN": {"J_m2": -0.39, "percent_of_the_clean_work": -7.9}}, "agreement": "The methods agree on the sign. In r²SCAN, PBEsol and RPBE it lowers the work of separation of the boundary. They span 0.22 eV, or 11% of the largest."}, "with_the_guest_left_where_that_cut_finds_it": "the same form"}, "structure": {"about": "The lowest form at the boundary, relaxed in r²SCAN, in Å, from the guest outwards. The boundary is normal to z.", "cell": [[7.877, 4.982, 0.0], [-7.877, 4.982, 0.0], [0.0, 0.0, 26.391]], "atoms": "Li 0.00 0.00 0.00; Mo 0.77 -0.03 2.41; Mo -1.54 1.02 -1.87; Mo -1.51 -2.01 -0.85; Mo -1.20 2.03 1.29; Mo 1.63 1.02 -1.89; Mo 1.64 -2.01 -0.87; Mo 0.04 -0.98 -2.82; Mo 0.06 2.95 -0.85; Mo 1.94 2.02 1.25; Mo 3.09 0.00 0.04; Mo -3.17 -0.01 0.03; Mo 0.37 -2.96 1.22; Mo -2.36 -0.01 2.42; Mo -0.90 -2.01 3.34; Mo -2.77 -2.95 1.24; Mo 0.04 2.00 -3.85; Mo -3.11 -1.00 -2.87; Mo -3.09 2.98 -0.86; Mo 0.03 -3.98 -1.86; Mo 3.19 -1.01 -2.87; Mo 2.25 -2.00 3.32; Mo 0.67 2.98 3.35; Mo -0.87 0.99 4.34; Mo 3.96 -0.02 2.42; Mo 2.25 0.99 4.31; Mo -4.36 2.03 1.24; Mo -1.53 0.00 -4.85; Mo -2.46 2.97 3.33; Mo -1.53 -2.98 -3.85; Mo 1.61 0.00 -4.85; Mo 1.62 -2.98 -3.85; Mo -4.69 1.01 -1.86; Mo -1.53 3.99 -2.87; Mo -4.67 -1.99 -0.86; Mo 4.78 1.02 -1.85; Mo -3.10 2.00 -3.84; Mo 3.19 1.99 -3.84; Mo 0.69 -1.00 5.35; Mo -4.05 -2.01 3.35; Mo 0.70 -3.97 4.35; Mo -2.46 -1.01 5.35; Mo -4.03 1.01 4.34; Mo -5.52 -0.01 2.43; Mo 0.04 -1.99 -5.84; Mo 6.26 -0.03 0.05; Mo -6.35 -0.01 0.04; Mo 3.84 -1.00 5.35; Mo 0.69 1.99 6.33; Mo -0.88 3.97 5.35; Mo -4.68 0.00 -4.84; Mo -1.54 2.99 -5.85; Mo 1.62 2.99 -5.85; Mo 4.77 0.00 -4.84; Mo 0.04 1.00 -6.85; Mo -3.11 -1.99 -5.86; Mo -6.26 -0.99 -2.86; Mo 3.19 -1.99 -5.86; Mo 5.42 1.01 4.34; Mo -0.88 -2.99 6.34; Mo -2.46 1.99 6.33; Mo 2.27 -2.99 6.33; Mo -0.88 0.00 7.33; Mo 7.09 -0.01 2.43; Mo -3.11 1.00 -6.84; Mo 3.19 1.00 -6.84; Mo 2.27 0.00 7.32; Mo 3.85 2.00 6.34; Mo -5.61 -1.01 5.35; Mo -1.54 -0.99 -7.83; Mo 1.62 -0.99 -7.83; Mo -1.53 -3.98 -6.85; Mo -4.03 0.00 7.33; Mo 0.69 -2.00 8.34; Mo 0.04 4.00 -7.83; Mo -0.88 2.99 8.34; Mo -2.46 -2.00 8.34; Mo 5.42 0.00 7.33; Mo 2.27 2.99 8.34; Mo -4.69 -0.98 -7.83; Mo -1.54 1.99 -8.84; Mo 1.61 1.99 -8.84; Mo -7.84 0.01 -4.85; Mo 4.77 -0.98 -7.83; Mo 0.03 -2.99 -8.84; Mo -6.26 1.00 -6.85; Mo 3.84 -2.00 8.34; Mo 0.70 1.00 9.33; Mo -2.46 1.00 9.33; Mo 0.05 0.02 -9.84; Mo -3.12 -2.99 -8.84; Mo 3.85 1.00 9.33; Mo -0.88 -3.99 9.33; Mo -4.70 1.99 -8.84; Mo -7.18 0.00 7.33; Mo -3.10 0.02 -9.83; Mo 3.20 0.02 -9.83; Mo -0.88 -0.99 10.32; Mo 2.27 -0.99 10.31; Mo -5.60 1.00 9.33; Mo 1.52 -1.98 -10.76; Mo -1.63 -1.98 -10.76; Mo 0.70 3.99 10.32; Mo -4.03 -0.99 10.32; Mo -0.05 3.00 -10.76; Mo -0.87 1.99 11.32; Mo 3.10 3.00 -10.76; Mo -6.25 0.02 -9.84; Mo 5.42 -0.99 10.32; Mo 6.35 0.02 -9.84; Mo 2.28 1.99 11.32; Mo 0.70 -3.00 11.32; Mo 4.67 -1.98 -10.76; Mo -2.45 -3.00 11.32; Mo -1.21 0.96 -11.95; Mo 1.94 0.96 -11.95; Mo -4.02 1.99 11.32; Mo 0.69 0.02 12.32; Mo -2.46 0.02 12.32; Mo 0.37 -4.02 -11.95; Mo -4.36 0.96 -11.95; Mo 3.84 0.02 12.32; Mo 5.09 0.96 -11.95; Mo -0.78 -1.98 -13.15; Mo 2.37 -1.98 -13.15; Mo 0.79 3.00 -13.15; Mo -5.61 0.02 12.32; Mo -2.36 3.00 -13.15; Mo -3.94 -1.98 -13.15; Mo 6.99 0.02 12.32"}, "run_times": ["relaxations with the learned potential PET-MAD, which propose the guest's sites, 3 runs (128 to 130 atoms): 66 to 87 s each on 16 vCPUs (AMD EPYC, Intel Xeon).", "r²SCAN relaxation, 14 runs (128 to 131 atoms): 150 to 826 s each on 8 vCPUs (AMD EPYC, Intel Xeon).", "r²SCAN single point, with a search for lower electronic states, in the DFT code, 3 runs (128 to 130 atoms): 340 to 596 s each on 16 vCPUs (AMD EPYC, Intel Xeon).", "PBEsol stresses of the perfect crystal, for its lattice, in the DFT code (1 atoms): 5 s on 16 vCPUs (AMD EPYC).", "PBEsol single point, with a search for lower electronic states, in the DFT code, 4 runs (128 to 130 atoms): 144 to 286 s each on 16 vCPUs (AMD EPYC).", "RPBE stresses of the perfect crystal, for its lattice, in the DFT code (1 atoms): 4 s on 16 vCPUs (AMD EPYC).", "RPBE single point, with a search for lower electronic states, in the DFT code, 4 runs (128 to 130 atoms): 100 to 407 s each on 16 vCPUs (AMD EPYC).", "r²SCAN single point, with a search for lower electronic states, in the DFT code, 7 runs (130 to 131 atoms): 41 to 72 s each on one H100.", "r²SCAN relaxation, 3 runs (130 to 131 atoms): 287 to 779 s each on 16 vCPUs (AMD EPYC, Intel Xeon).", "r²SCAN relaxation (130 atoms): 19 s on one H100.", "r²SCAN single point, with a search for lower electronic states, in the DFT code (130 atoms): 69 s on one H200.", "PBEsol single point, with a search for lower electronic states, in the DFT code (130 atoms): 32 s on one H100.", "PBEsol single point, with a search for lower electronic states, in the DFT code (130 atoms): 28 s on one H200.", "RPBE single point, with a search for lower electronic states, in the DFT code (130 atoms): 34 s on one H100.", "RPBE single point, with a search for lower electronic states, in the DFT code (130 atoms): 28 s on one H200."]}